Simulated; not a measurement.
{"property": "ideal tensile strength", "host": "TiO2", "host_structure": "rutile-type", "load": "tension along [1 0 0]", "series": ["Ideal strengths of rutile-type TiO2", "The ideal strength of rutile-type crystals in tension along [1 0 0]"], "definition": "The crystal is stretched along [1 0 0], which is z, with its atoms and the other five stresses relaxed. The x axis is along [0 1 0]. The ideal strength is the first peak of the true stress against the engineering strain, along a path that keeps the cell's periodicity and the symmetry that the load leaves. It is an upper bound for a crystal with no defects, and real ones usually fail far below it.", "method": "r²SCAN, PBEsol and RPBE each relaxed the crystal and followed its own path, in VASP 6.6.1 (a patched build), in a cell of 6 atoms with 432 k-points and Gaussian smearing of 0.07 eV. All values are from plane waves to 600 eV and the PAW datasets Ti_sv_GW and O_GW_new. Stresses were corrected for the basis's Pulay stress. An optimiser of ours relaxed whatever the load's symmetry leaves free, until what was left should change the stress by about 1% or 0.02 GPa, though a point, even the peak, can be some 6% high where the crystal is about to give way. The highest point was then nudged, within that symmetry, and relaxed again more tightly. A fall of under 2% or 0.03 GPa isn't counted as a peak. The peak is the highest calculated point, so its strain can be off by half a step, and its stress can be about 2% low. HSE06 is a single point at r²SCAN's peak, on 54 k-points. Its stress is the slope of its energy along that path, with r²SCAN's change to the finer mesh added, so it only estimates its own peak. The runs had no spin. r²SCAN's path was tested near its highest stress, and further back if it was unstable there. The test took the phonons by finite displacements (Phonopy), at the 4 wavevectors of a supercell of 24 atoms with 32 k-points, and long waves in every direction from the elastic constants under that stress. It misses instabilities at other wavevectors, and any that has healed by that strain. Wavevectors are in the conventional cell's reciprocal vectors. A long wave's stiffness isn't given where a phonon at Γ is imaginary. Gaps are those on the k-mesh. There is no spin–orbit coupling, zero-point motion or temperature.", "known_errors": "On the cases calculated so far, the main method missed its check against published measurements, most of them taken from abstracts or at second hand: the limit in tension should be at least the strength of the best whiskers, nanowires and sheets, and was 2.4 times that at the median of 31 axes. But it was over 10% below in 5, mostly fcc metals along [1 1 0], whose measurements are themselves doubtful. Over all, the order was right in 84% of the pairs whose measurements differ by over 30%. In a sample of cases, a finer k-mesh with less smearing moved most peaks by under 1%, but several metals' by up to 7%. Where a curve pauses, the mesh can also decide whether that pause counts as the first peak, and so change the value severalfold. Single points in a second code, our DFT code, on the same structures gave most peak stresses within 2%, and all over 1 GPa within 6%. Where PBEsol's peak was estimated in the same way as HSE06's, as a test, it missed that functional's own by 1% at the median, but by over 10% in a few cases.", "peak_stress_GPa": {"r2SCAN": 33.2, "PBEsol": 32.3, "RPBE": 24.4, "HSE06": 33.2}, "agreement": "The methods span 8.8 GPa, or 29% of their mean size.", "strain_at_the_peak_percent": {"r2SCAN": 27.5, "PBEsol": 27.5, "RPBE": 25.0}, "how_the_path_ends": {"r2SCAN, PBEsol and RPBE": "The stress passes through a smooth peak."}, "earlier_instability": "In r²SCAN the path becomes unstable at about 1.86% strain and 2.9 GPa, which is 9% of its highest stress, by a soft phonon at Γ. Beyond that the crystal would leave this path. It may fail there, or turn into a less symmetric form that carries more, which wasn't followed.", "peak_stress_over_modulus_under_this_load_r2SCAN": 0.217, "unstrained_crystal": {"space_group": "P4_2/mnm (136)", "conventional_cell_to_which_the_indices_refer": {"r2SCAN": {"a_ang": 4.597, "c_ang": 2.953}, "PBEsol": {"a_ang": 4.592, "c_ang": 2.939}, "RPBE": {"a_ang": 4.687, "c_ang": 2.979}}, "modulus_under_this_load_from_the_elastic_constants_r2SCAN_GPa": 153, "the_same_from_a_parabola_through_the_path's_first_three_points_r2SCAN_GPa": 146, "structure_r2SCAN": {"cell_ang": [[0.0, 0.0, 4.597], [4.597, 0.0, 0.0], [0.0, 2.953, 0.0]], "atoms_ang": ["Ti 0.000 0.000 0.000", "Ti 2.298 1.476 2.298", "O 1.401 0.000 1.401", "O 3.196 0.000 3.196", "O 3.699 1.476 0.898", "O 0.898 1.476 3.699"]}}, "path_r2SCAN": {"columns": ["strain_percent", "stress_GPa", "energy_meV_per_atom", "volume_change_percent", "strain_along_x_percent", "strain_along_y_percent", "the_Ti–O_bond_that_stretches_most_ang", "gap_eV"], "rows": ["0.0 | 0.02 | 0.0 | 0.0 | 0.0 | 0.0 | 1.981 | 2.21", "1.0 | 1.53 | 0.5 | 0.2 | -0.6 | -0.1 | 1.986 | 2.22", "2.5 | 3.94 | 3.1 | 0.6 | -1.5 | -0.4 | 1.994 | 2.27", "5.0 | 8.25 | 12.8 | 1.2 | -2.9 | -0.8 | 2.012 | 2.35", "7.5 | 12.7 | 29.1 | 1.9 | -4.1 | -1.2 | 2.035 | 2.38", "10.0 | 17.0 | 51.8 | 2.7 | -5.2 | -1.6 | 2.061 | 2.27", "12.5 | 21.1 | 80.5 | 3.6 | -6.1 | -1.9 | 2.09 | 2.18", "15.0 | 24.5 | 114.5 | 4.6 | -6.9 | -2.3 | 2.123 | 2.1", "17.5 | 27.6 | 152.8 | 5.8 | -7.6 | -2.6 | 2.157 | 2.04", "20.0 | 30.0 | 194.8 | 7.0 | -8.3 | -2.8 | 2.196 | 1.99", "22.5 | 31.8 | 239.3 | 8.3 | -8.8 | -3.1 | 2.236 | 1.96", "25.0 | 32.6 | 285.4 | 9.6 | -9.3 | -3.3 | 2.281 | 1.96", "27.5 | 33.2 | 332.4 | 11.2 | -9.7 | -3.4 | 2.325 | 1.96", "30.0 | 33.1 | 379.3 | 12.8 | -10.0 | -3.6 | 2.372 | 1.97", "32.5 | 32.8 | 425.6 | 14.4 | -10.3 | -3.7 | 2.418 | 1.98", "35.0 | 31.9 | 470.7 | 16.0 | -10.6 | -3.9 | 2.468 | 2.01"]}, "tests_of_stability_r2SCAN": {"columns": ["strain_percent", "lowest_phonon"], "rows": ["2.5 | 1.25i THz at Γ", "5.0 | 2.65i THz at Γ", "10.0 | 4.76i THz at Γ", "15.0 | 6.34i THz at Γ", "25.0 | 8.06i THz at Γ"]}, "path_PBEsol_strain_percent_and_stress_GPa": "0.0 0.01; 1.0 1.38; 2.5 3.6; 5.0 7.6; 7.5 11.9; 10.0 16.0; 12.5 20.0; 15.0 23.4; 17.5 26.3; 20.0 28.7; 22.5 30.6; 25.0 31.6; 27.5 32.3; 30.0 32.2; 32.5 32.1; 35.0 30.9", "path_RPBE_strain_percent_and_stress_GPa": "0.0 0.0; 1.0 1.44; 2.5 3.61; 5.0 7.3; 7.5 10.9; 10.0 14.3; 12.5 17.3; 15.0 19.9; 17.5 21.8; 20.0 23.2; 22.5 24.0; 25.0 24.4; 27.5 24.1; 30.0 23.8", "at_the_highest_stress_r2SCAN": {"space_group": "Pnnm (58)", "stresses_xx_yy_zz_yz_xz_xy_GPa_tension_positive": [0.05, 0.06, 33.2, 0.0, 0.0, 0.0], "bonds_in_the_cell_with_their_lengths_unstrained_and_here_ang": ["4 Ti–O: 1.98 to 2.33", "8 Ti–O: 1.95 to 1.92"], "structure": {"cell_ang": [[0.0, 0.0, 5.861], [4.152, 0.0, 0.0], [0.0, 2.851, 0.0]], "atoms_ang": ["Ti 0.000 0.000 0.000", "Ti 2.076 1.425 2.930", "O 1.182 0.000 2.002", "O 2.969 0.000 3.859", "O 3.258 1.425 0.928", "O 0.894 1.425 4.933"]}}, "gaps_there_on_HSE06's_mesh_eV": {"HSE06": 3.11, "r2SCAN": 2.1}, "run_times": ["r²SCAN relaxation of the crystal, in VASP (6 atoms): 274 s on 16 vCPUs (AMD EPYC).", "r²SCAN relaxations along the path, in VASP (6 atoms): 1,151 s on 16 vCPUs (AMD EPYC).", "HSE06 single point at the peak, in VASP (6 atoms): 666 s on 32 vCPUs (AMD EPYC).", "r²SCAN single point at the peak, in VASP (6 atoms): 28 s on 16 vCPUs (AMD EPYC).", "r²SCAN phonons and stiffness of the unstrained crystal, in VASP (24 atoms): 652 s on 32 vCPUs (AMD EPYC).", "r²SCAN phonons and stiffness of the strained crystal, in VASP, 5 runs (24 atoms): 613 to 1,208 s each on 32 vCPUs (AMD EPYC, Intel Xeon).", "PBEsol relaxation of the crystal, in VASP (6 atoms): 53 s on 16 vCPUs (AMD EPYC).", "PBEsol relaxations along the path, in VASP (6 atoms): 393 s on 16 vCPUs (AMD EPYC).", "RPBE relaxation of the crystal, in VASP (6 atoms): 63 s on 16 vCPUs (AMD EPYC).", "RPBE relaxations along the path, in VASP (6 atoms): 481 s on 16 vCPUs (AMD EPYC)."]}